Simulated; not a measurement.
{"material": "amorphous La₃₇Si₃₄Al₁₉Ta₁₀ oxide", "family": "silicate, aluminate and oxynitride glasses", "design": {"Al": 19, "Mg": 0, "Sr": 0, "La": 37, "Y": 0, "Sc": 0, "Ta": 10, "Ti": 0, "nitrogen": 0}, "nominal_atomic_percent": {"La": 13.36, "Si": 12.27, "Al": 6.86, "Ta": 3.61, "O": 63.9}, "method": "One small cell of this glass, which a learned potential quenched from the melt. r²SCAN in the DFT code relaxed the atoms without spin, in a cell whose volume the potential had set, and HSE06 was run on the result. A gap lies between a cell's highest filled and lowest empty levels at Γ, so tail and defect states count. The formation energy is from the elements' crystals and O₂ and N₂ molecules, with no correction. The quench is many orders of magnitude faster than any real melt's, and the glass has no hydrogen or pores, so a deposited film may be denser or lighter. This composition may crystallise or unmix when it is really melted.", "check_against_measurements": "None of these values has been checked against measurements.", "atoms_in_the_cell": {"Al": 6, "La": 11, "O": 53, "Si": 10, "Ta": 3}, "shows_crystalline_order": false, "formation_energy_ev_per_atom": -3.282, "r2scan_gap_ev": 4.401, "hse06_gap_ev": 5.618, "relaxation": {"converged": true, "steps": 8, "energy_change_ev": -0.141, "largest_force_left_ev_per_angstrom": 0.042}, "structure_from_the_learned_potential": {"cubic_cell_side_angstrom": 10.591, "positions_angstrom": {"Al": [[3.495, 0.492, 1.756], [5.894, 2.024, 1.615], [9.284, 8.389, 1.784], [5.901, 3.036, 4.765], [3.338, 2.179, 6.537], [9.297, 5.44, 6.933]], "La": [[4.647, 3.486, 8.945], [9.395, 2.683, 5.303], [8.544, 2.879, 9.202], [6.465, 9.338, 3.315], [3.789, 4.484, 1.887], [2.617, 8.058, 0.74], [4.546, 5.887, 5.633], [2.374, 9.504, 4.812], [7.332, 9.587, 9.511], [9.545, 8.438, 5.868], [0.602, 0.098, 8.462]], "O": [[9.284, 4.026, 0.557], [4.8, 2.874, 0.536], [0.732, 9.895, 6.305], [8.647, 6.22, 5.454], [0.571, 3.92, 9.036], [10.514, 5.686, 2.866], [4.534, 6.601, 1.0], [1.091, 8.659, 9.543], [0.753, 6.224, 10.284], [7.82, 9.98, 5.234], [7.088, 1.788, 5.173], [7.453, 1.64, 0.891], [8.687, 10.063, 1.874], [7.819, 0.8, 7.559], [6.747, 4.317, 9.469], [1.274, 4.004, 1.131], [6.389, 4.736, 4.836], [8.607, 4.21, 3.468], [5.456, 10.548, 6.277], [0.696, 3.058, 3.809], [6.462, 8.549, 7.604], [3.17, 3.972, 4.137], [2.543, 3.62, 7.214], [2.932, 9.615, 2.537], [5.637, 2.98, 3.051], [2.723, 1.893, 2.5], [2.425, 6.581, 2.649], [3.213, 0.1, 10.578], [9.711, 1.897, 2.252], [4.871, 2.905, 6.211], [6.917, 5.926, 1.898], [8.328, 6.129, 8.339], [9.374, 9.064, 8.336], [4.103, 9.406, 8.413], [9.533, 0.79, 10.288], [2.519, 1.546, 5.123], [3.241, 1.249, 8.107], [6.379, 8.519, 1.192], [5.568, 0.802, 9.369], [2.952, 4.766, 9.971], [10.488, 6.801, 7.485], [8.52, 3.819, 7.089], [0.419, 8.125, 2.01], [5.221, 0.461, 2.094], [6.505, 6.919, 9.904], [0.209, 4.536, 6.385], [8.997, 7.888, 0.114], [4.123, 8.293, 6.035], [6.062, 7.141, 4.218], [0.877, 7.675, 4.535], [0.277, 2.123, 7.274], [8.464, 7.723, 3.212], [5.541, 5.671, 7.71]], "Si": [[1.367, 4.717, 10.251], [7.051, 0.48, 6.19], [8.909, 0.957, 1.216], [5.067, 9.114, 7.085], [0.907, 6.94, 3.084], [0.945, 3.601, 7.452], [4.076, 0.277, 9.18], [6.786, 5.796, 8.759], [6.112, 6.944, 0.899], [2.265, 2.637, 3.882]], "Ta": [[10.202, 7.506, 9.228], [7.589, 5.959, 3.812], [10.106, 3.885, 2.176]]}}, "structure_relaxed_by_dft": {"cubic_cell_side_angstrom": 10.591, "positions_angstrom": {"Al": [[3.514, 0.501, 1.737], [5.905, 2.018, 1.59], [9.276, 8.385, 1.776], [5.912, 3.04, 4.729], [3.359, 2.216, 6.524], [9.295, 5.438, 6.931]], "La": [[4.596, 3.547, 8.949], [9.419, 2.629, 5.355], [8.529, 2.866, 9.185], [6.488, 9.358, 3.327], [3.78, 4.441, 1.904], [2.642, 8.038, 0.781], [4.556, 5.844, 5.632], [2.365, 9.488, 4.816], [7.337, 9.542, 9.539], [9.525, 8.42, 5.89], [0.621, 0.094, 8.468]], "O": [[9.229, 4.041, 0.601], [4.782, 2.834, 0.504], [0.711, 9.925, 6.291], [8.663, 6.208, 5.433], [0.588, 3.955, 9.055], [10.452, 5.702, 2.86], [4.557, 6.579, 1.074], [1.118, 8.655, 9.556], [0.72, 6.225, 10.327], [7.849, 9.987, 5.274], [7.08, 1.781, 5.136], [7.471, 1.64, 0.869], [8.673, 10.066, 1.85], [7.82, 0.872, 7.546], [6.737, 4.314, 9.449], [1.237, 4.011, 1.16], [6.387, 4.742, 4.807], [8.584, 4.139, 3.494], [5.457, 10.554, 6.25], [0.695, 3.018, 3.834], [6.433, 8.586, 7.623], [3.155, 3.963, 4.161], [2.557, 3.651, 7.234], [2.955, 9.618, 2.524], [5.621, 2.983, 3.016], [2.753, 1.902, 2.51], [2.381, 6.564, 2.63], [3.209, 0.098, 10.546], [9.76, 1.875, 2.197], [4.878, 2.965, 6.186], [6.976, 5.921, 1.896], [8.291, 6.161, 8.297], [9.418, 9.069, 8.32], [4.009, 9.436, 8.323], [9.544, 0.78, 10.26], [2.55, 1.521, 5.131], [3.293, 1.313, 8.116], [6.385, 8.501, 1.199], [5.596, 0.691, 9.365], [2.945, 4.808, 10.038], [10.492, 6.767, 7.528], [8.506, 3.817, 7.082], [0.411, 8.134, 2.017], [5.238, 0.458, 2.079], [6.461, 6.894, 9.912], [0.213, 4.534, 6.388], [8.992, 7.902, 0.103], [4.15, 8.284, 5.991], [6.088, 7.129, 4.207], [0.87, 7.678, 4.533], [0.303, 2.136, 7.319], [8.465, 7.764, 3.236], [5.52, 5.693, 7.713]], "Si": [[1.355, 4.738, 10.297], [7.053, 0.503, 6.183], [8.919, 0.948, 1.183], [5.051, 9.129, 7.055], [0.87, 6.932, 3.081], [0.958, 3.623, 7.474], [4.081, 0.268, 9.154], [6.779, 5.797, 8.753], [6.125, 6.923, 0.922], [2.268, 2.62, 3.898]], "Ta": [[10.241, 7.527, 9.246], [7.611, 5.967, 3.796], [10.059, 3.862, 2.193]]}}, "run_times": ["a learned potential's quench at 7 K/ps in LAMMPS, 4 melts to a run, 4 runs (399 to 402 atoms): 2,248 to 4,025 s each on 4 vCPUs (AMD EPYC).", "a learned potential's quench of 6 small cells in LAMMPS (83 atoms): 232 s on 4 vCPUs (AMD EPYC).", "r²SCAN relaxation, 6 runs (78 to 83 atoms): 27 to 136 s each on 16 vCPUs (AMD EPYC, Intel Xeon).", "r²SCAN single point, 6 runs (78 to 83 atoms): 7 to 18 s each on 16 vCPUs (AMD EPYC, Intel Xeon).", "HSE06 single point, 6 runs (78 to 83 atoms): 13 to 80 s each on 16 vCPUs (AMD EPYC, Intel Xeon)."]}